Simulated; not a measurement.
{"formula": "Sc10Sn4N3", "space_group": "I4/mmm", "property": "Bader charges", "method": {"name": "r²SCAN, with Bader's analysis of the density", "program": "our DFT code", "known_error": "In our tests on over 100 crystals, our DFT code's and VASP's mean charges of an element differed by 0.01 e in the median, and by about 0.3 e at most, in perchlorates, where our DFT code's match a calculation with all the electrons."}, "notes": ["Sites are numbered by element in the order of the structure's list, and are given only where an element's atoms differ by 0.05 e or more.", "A Bader charge is not an oxidation state: in a salt it's usually smaller, and in an alloy it also counts how the atoms share the space.", "Our own script averages the atoms' charges, and gives any maximum of the density on a bond between two like atoms of a non-metal or metalloid to those atoms.", "Electrons between the atoms, as in an electride, count as an atom's unless the density has a maximum there.", "The values leave out spin–orbit coupling."], "values": {"mean_charges_e": {"Sc": 1.48, "Sn": -2.16, "N": -2.06}, "charges_of_unlike_sites_e": {"Sc1": 1.45, "Sc2": 1.45, "Sc3": 1.54, "Sc4": 1.48, "Sn1": -2.03, "Sn2": -2.29}, "mean_basin_volumes_Å3": {"Sc": 11.8, "Sn": 39.5, "N": 14.5}}, "structure": {"cell": {"a": 4.419, "c": 32.688}, "sites": [["Sc", "4c", 0, 0.5, 0], ["Sc", "4e", 0, 0, 0.068], ["Sc", "4e", 0, 0, 0.2057], ["Sc", "8g", 0, 0.5, 0.1362], ["Sn", "4e", 0, 0, 0.2981], ["Sn", "4e", 0, 0, 0.4319], ["N", "2a", 0, 0, 0], ["N", "4e", 0, 0, 0.1368]], "relaxed_in": "r²SCAN", "starting_structure": "a guess, made by putting other elements into a known structure and scaling its cell"}, "ground_state": {"method": "r²SCAN", "program": "our DFT code", "energy_above_hull_meV_per_atom": 12, "magnetic_order": "none"}, "run_times": {"this_property": ["Our DFT code, r²SCAN single point with Bader charges (17 atoms, 256 k-points): 62 s on 4 vCPUs (Intel Xeon)."]}}